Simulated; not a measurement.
{"property": "wetting of a surface by a metal: the energies of its first pseudomorphic layers", "metal": "Ta", "substrate": "Pt(110)", "series": ["Whole layers on Pt(110), by the metal", "Whole layers of Ta, by the substrate"], "slab": "The slab was cut from the bulk crystal, and its lowest 3 atoms are held. Its cell has 11 atoms.", "method": "Plane-wave PAW DFT, with a dipole correction, a 17×12 k-mesh shifted off Γ and 0.15 eV of Gaussian smearing, from which the energies are extrapolated to none. r²SCAN+rVV10 (cutoff 570 eV) chose the structures. PBEsol (420 eV), rev-vdW-DF2 (420 eV) and RPBE (420 eV) relaxed those again wherever they give a value, with no wider search. Each of these has its own lattice constant. In the DFT code each final energy had a search for lower electronic states with collinear spins, which doesn't try every magnetic order. There is no spin–orbit, zero-point or thermal term, and no vibrations were calculated. The free atom is in each method's lowest state, which needn't be the real atom's.", "search": "Each layer has one atom in the face's smallest cell. It was relaxed from each deep hollow of the best stack so far. The stacks of two and three were also built whole on the clean slab, with each layer in either of its two deepest places, and relaxed. Each method then relaxed the best again from a shifted start with no symmetry, while the other places may be saddles. The buried layer began as the first, with its atom and the substrate's top one swapped. The face's smallest cell allows nothing with a longer period, such as a slightly denser or looser layer, a dislocation, a ripple, or an alloy or antiferromagnetic order within a layer, any of which could lie lower. The clean face is unreconstructed too, which favours wetting where the real one reconstructs.", "definitions": "A layer's energy is the best stack's with it less the best without it, for each atom, over the unstrained bulk metal. If the first is negative, a whole layer is lower than large islands on this bare surface, so the metal wets it in equilibrium. If it's positive, this pseudomorphic layer alone doesn't wet.", "known_errors": "This method missed our own mark against measurements. In r²SCAN+rVV10 the first layer's sign gave the observed growth in 29 of 35 pairs, and wrongly said 'wets' in 1 and 'does not wet' in 5, while guessing that metals alone are wetted gets 29. Most of the latter misses are cobalt's. Real growth needn't be in equilibrium, and no nitride or carbide was among those pairs. On twelve of their own faces, metals' layers, which should be zero, were within 0.04 eV of it (about 1% of their cohesive energies). The smallest cell can hold a layer that isn't stable. ", "doubts": ["Some of these results are doubtful; see the notes after them."], "layers'_energies_over_the_bulk_metal_eV": {"layer 1": {"r²SCAN+rVV10": -0.93, "PBEsol": -0.78, "rev-vdW-DF2": -0.77, "RPBE": -0.66}, "layer 2": {"r²SCAN+rVV10": 0.42, "PBEsol": 0.32, "rev-vdW-DF2": 0.31, "RPBE": 0.38}, "layer 3": {"r²SCAN+rVV10": -0.05, "PBEsol": -0.03, "rev-vdW-DF2": -0.06, "RPBE": -0.08}}, "agreement_on_the_sign": {"layer 1": "all 4 methods agree", "layer 2": "all 4 methods agree", "layer 3": "too close to tell, as a value is within 0.04 eV of zero"}, "first_layer's_change_of_the_surface_energy_J_per_m2": {"r²SCAN+rVV10": -1.37, "PBEsol": -1.15, "rev-vdW-DF2": -1.11, "RPBE": -0.93}, "first_layer's_binding_against_free_atoms_eV": {"r²SCAN+rVV10": 9.24, "PBEsol": 9.71, "rev-vdW-DF2": 9.02, "RPBE": 8.13}, "first_layer_buried_under_the_substrate's_top_layer_over_lying_on_it_eV": {"r²SCAN+rVV10": -1.27, "PBEsol": -1.33, "rev-vdW-DF2": -1.33, "RPBE": -1.36}, "free_atom's_unpaired_electrons": {"r²SCAN+rVV10": 3.0, "PBEsol": 3.0, "rev-vdW-DF2": 3.0, "RPBE": 3.0}, "bulk_metal_cohesive_energy_eV": {"r²SCAN+rVV10": 8.3, "PBEsol": 8.93, "rev-vdW-DF2": 8.26, "RPBE": 7.48}, "in_r²SCAN+rVV10": {"surface_cell_ang": [[2.776, 0.0], [0.0, 3.926]], "bulk_metal": "bcc, with a = 3.294 Å", "principal_strains_of_the_layers_percent": {"against fcc (110) at the same volume per atom": [-5.4, -5.4]}, "clean_slab": {"work_function_eV": 5.38}, "with 1 layer": {"neighbours_beneath_from_the_first_layer_up": ["1 Pt at 2.62 Å and 4 Pt at 2.65 Å, and straight above Pt at a depth of 2.62 Å"], "bader_charges_from_the_first_layer_up_e": [1.12], "Hirshfeld_moments_from_the_first_layer_up_muB": [-0.69], "top_layer's_d_band_centre_within_-10_to_8_eV_of_the_Fermi_level_eV": 0.24, "work_function_eV": 3.92, "atoms_ang": ["Pt 0.000 0.000 2.000", "Pt 1.388 1.963 3.388", "Pt 0.000 0.000 4.776", "Pt 1.388 1.963 6.179", "Pt 0.000 0.000 7.559", "Pt 1.388 1.963 8.953", "Pt 0.000 0.000 10.349", "Pt 1.388 1.963 11.749", "Pt 0.000 0.000 13.144", "Pt 1.388 1.963 14.567", "Pt 0.000 0.000 16.077", "Ta 1.388 1.963 17.190"]}, "with 2 layers": {"neighbours_beneath_from_the_first_layer_up": ["4 Pt at 2.72 Å and 1 Pt at 2.76 Å, and straight above Pt at a depth of 2.76 Å", "1 Pt at 2.89 Å and 4 Ta at 2.90 Å, and straight above Pt at a depth of 2.89 Å"], "bader_charges_from_the_first_layer_up_e": [0.87, 0.12], "Hirshfeld_moments_from_the_first_layer_up_muB": [-0.04, 0.44], "top_layer's_d_band_centre_within_-10_to_8_eV_of_the_Fermi_level_eV": 0.94, "work_function_eV": 4.19, "atoms_ang": ["Pt 0.000 0.000 2.000", "Pt 1.388 1.963 3.388", "Pt 0.000 0.000 4.776", "Pt 1.388 1.963 6.179", "Pt 0.001 0.000 7.558", "Pt 1.389 1.963 8.948", "Pt 0.002 0.000 10.348", "Pt 1.390 1.963 11.734", "Pt 0.002 0.000 13.155", "Pt 1.390 1.963 14.555", "Pt 0.002 0.000 16.039", "Ta 1.390 1.963 17.310", "Ta 2.778 3.926 18.930"]}, "with 3 layers": {"neighbours_beneath_from_the_first_layer_up": ["4 Pt at 2.70 Å and 1 Pt at 2.73 Å, and straight above Pt at a depth of 2.73 Å", "1 Pt at 2.94 Å and 4 Ta at 2.95 Å, and straight above Pt at a depth of 2.94 Å", "4 Ta at 2.82 Å and 1 Ta at 3.18 Å, and straight above Ta at a depth of 3.18 Å"], "bader_charges_from_the_first_layer_up_e": [1.0, 0.16, -0.09], "Hirshfeld_moments_from_the_first_layer_up_muB": [0.01, 0.03, -0.44], "top_layer's_d_band_centre_within_-10_to_8_eV_of_the_Fermi_level_eV": 0.93, "work_function_eV": 3.95, "atoms_ang": ["Pt 0.000 0.000 2.000", "Pt 1.388 1.963 3.388", "Pt 0.000 0.000 4.776", "Pt 1.386 1.963 6.180", "Pt -0.004 0.001 7.559", "Pt 1.381 1.964 8.950", "Pt -0.008 0.001 10.352", "Pt 1.378 1.964 11.737", "Pt -0.010 0.002 13.158", "Pt 1.379 1.965 14.559", "Pt -0.008 0.002 16.062", "Ta 1.380 1.965 17.291", "Ta 2.768 3.928 18.998", "Ta 4.156 5.891 20.472"]}, "with the buried layer": {"top_atoms_ang": ["Pt 0.006 0.001 13.158", "Pt 1.394 1.964 14.540", "Ta 0.007 0.001 15.913", "Pt 1.394 1.964 17.332"]}}, "notes_on_the_results": {"doubts": ["The program questioned the state or energy of the stack of 1 in r²SCAN+rVV10 (unconfirmed_state), the stack of 1 in RPBE (unconfirmed_state), the stack of 2 in r²SCAN+rVV10 (unconfirmed_state), the stack of 3 in r²SCAN+rVV10 (unconfirmed_state) and the stack of 3 in RPBE (unconfirmed_state).", "The clean slab is magnetic in r²SCAN+rVV10, which may be an artefact, and the energies there include whatever of that magnetism the metal quenches."]}, "run_times": ["r²SCAN+rVV10 relaxation of a bulk metal in the DFT code, 2 runs (1 atoms): 10 to 18 s each on 8 vCPUs (AMD EPYC).", "r²SCAN+rVV10 relaxation of a clean slab (11 atoms): 303 s on 16 vCPUs (AMD EPYC).", "r²SCAN+rVV10 relaxation of whole layers, with the search for lower states, in the DFT code, 11 runs (12 to 14 atoms): 1,589 to 4,936 s each on 8 vCPUs (AMD EPYC, Intel Xeon).", "r²SCAN+rVV10 relaxation of whole layers from a shifted start, with no symmetry, in the DFT code, 4 runs (12 to 14 atoms): 381 to 741 s each on 8 vCPUs (AMD EPYC, Intel Xeon).", "PBEsol relaxation of a bulk metal in the DFT code, 2 runs (1 atoms): 7 to 8 s each on 8 vCPUs (AMD EPYC).", "PBEsol relaxation of a clean slab (11 atoms): 15 s on 16 vCPUs (AMD EPYC).", "PBEsol relaxation of whole layers, with the search for lower states, in the DFT code, 4 runs (12 to 14 atoms): 275 to 343 s each on 8 vCPUs (AMD EPYC).", "PBEsol relaxation of whole layers from a shifted start, with no symmetry, in the DFT code, 4 runs (12 to 14 atoms): 99 to 235 s each on 8 vCPUs (AMD EPYC).", "rev-vdW-DF2 relaxation of a bulk metal in the DFT code, 2 runs (1 atoms): 9 to 11 s each on 8 vCPUs (AMD EPYC).", "rev-vdW-DF2 relaxation of a clean slab (11 atoms): 21 s on 16 vCPUs (AMD EPYC).", "rev-vdW-DF2 relaxation of whole layers, with the search for lower states, in the DFT code, 4 runs (12 to 14 atoms): 265 to 484 s each on 8 vCPUs (AMD EPYC, Intel Xeon).", "rev-vdW-DF2 relaxation of whole layers from a shifted start, with no symmetry, in the DFT code, 4 runs (12 to 14 atoms): 85 to 201 s each on 8 vCPUs (AMD EPYC).", "RPBE relaxation of a bulk metal in the DFT code, 2 runs (1 atoms): 8 to 9 s each on 8 vCPUs (AMD EPYC).", "RPBE relaxation of a clean slab (11 atoms): 15 s on 16 vCPUs (AMD EPYC).", "RPBE relaxation of whole layers, with the search for lower states, in the DFT code, 4 runs (12 to 14 atoms): 399 to 760 s each on 8 vCPUs (AMD EPYC).", "RPBE relaxation of whole layers from a shifted start, with no symmetry, in the DFT code, 4 runs (12 to 14 atoms): 83 to 424 s each on 8 vCPUs (AMD EPYC, Intel Xeon).", "relaxation of a stack of layers in the DFT code, with no result as it ran out of memory, 5 runs: 2,530 to 5,963 s each on 8 vCPUs (AMD EPYC, Intel Xeon).", "r²SCAN+rVV10 relaxation of whole layers, with the search for lower states, in the DFT code, 5 runs (14 atoms): 1,536 to 4,060 s each on 16 vCPUs (AMD EPYC, Intel Xeon).", "r²SCAN+rVV10 single point of a clean slab, with the search for lower states, in the DFT code (11 atoms): 325 s on 16 vCPUs (AMD EPYC).", "r²SCAN+rVV10 states of a free atom in the DFT code (1 atoms): 64 s on 8 vCPUs (AMD EPYC).", "PBEsol single point of a clean slab, with the search for lower states, in the DFT code (11 atoms): 51 s on 16 vCPUs (AMD EPYC).", "PBEsol states of a free atom in the DFT code (1 atoms): 16 s on 8 vCPUs (AMD EPYC).", "rev-vdW-DF2 single point of a clean slab, with the search for lower states, in the DFT code (11 atoms): 60 s on 16 vCPUs (AMD EPYC).", "rev-vdW-DF2 states of a free atom in the DFT code (1 atoms): 31 s on 8 vCPUs (AMD EPYC).", "RPBE single point of a clean slab, with the search for lower states, in the DFT code (11 atoms): 60 s on 16 vCPUs (AMD EPYC).", "RPBE states of a free atom in the DFT code (1 atoms): 17 s on 8 vCPUs (AMD EPYC)."]}